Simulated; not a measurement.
{"material": "P-3m1 Co₂AlSi₂(01-11) on P-4m2 InGaP₂(100) [zincblende (110)]", "family": "metals on semiconductors and insulators", "design": {"substrate": "InGaP2", "film": "Co2AlSi2", "fit": 1}, "method": "One abrupt interface between two stoichiometric slabs in vacuum, at 0 K, with the film strained to the substrate. Indices are on the axes of each space group's standard setting. Each crystal was relaxed beforehand in r²SCAN+rVV10 in VASP. The learned potential PET-MAD ranked its faces and endings, and with D3 chose the arrangement, and but for magnetic metals and some other magnets set the film's thinning and inner displacements and each slab's far face, which DFT holds as they are. r²SCAN+rVV10 in our DFT code (PAW, 480 eV, dipole correction) relaxed up to 6 Å on each side of the interface, and the same atoms of each slab alone, for up to three pairs of endings. The values are those of the pair with the highest work of separation less the cost of its two cuts, which is the potential's less what the bare slabs gain in DFT. Band edges are those of the unstrained bulk crystals in HSE06, plus any spin–orbit shift from r²SCAN in VASP, lined up by the atoms' potentials in each slab's middle, and followed to the interface along any field there.", "check_against_measurements": {"summary": "The barriers were compared with published measurements on 249 pairs, whatever face was measured and with a pair's two barriers related by its measured gap, and were 0.45 eV off for electrons and 0.53 for holes (root mean square), with the largest misses on wide gaps. Their differences between two substrates under one metal beat predicting none, though for electrons only narrowly without the gaps of over 5 eV, but those between two metals on one substrate didn't: they were 0.44 eV off against 0.38, though 70% of those measured at 0.2 eV or more had the right sign. The works were compared with those of 62 pairs, mostly from liquid drops on ceramics or glass and then raised by 28% (the median by which the solid metals' calculated surface energies exceed their liquids' measured surface tensions), and were 0.76 J/m² too high on average, most of all on nitrides, SiC and diamond, and their differences were worse than predicting none (1.04 against 0.54 J/m²). The dipole is unchecked. Where two metals' barriers were calculated to differ by 0.65 eV or more, the measured difference was typically a third of that, so a ranking of metals is the calculation's, and may not hold in real contacts. The 25 electron barriers that were calculated at 0.6 eV or less, with 1.5 eV or more for holes, were 0.5 eV too low on average. About a fifth of the library was added after this comparison: most of its magnets, ordered alloys and semimetals, every crystal of over 24 atoms, and those with Pr, Nd or a noble gas. Eleven electron barriers with those metals, seven of them Cr's, were then 0.77 eV off, or 0.43 without Cr on BN, which was 2.2 eV too low. Three more were stopped unfinished.", "properties": {"electron barrier": {"bar": "missed, with an error in a change of substrate of 0.63 eV, against a bar of 0.40 and 1.31 for predicting no change", "least_change_taken_as_resolved": "0.65 eV"}, "hole barrier": {"bar": "missed, with an error in a change of substrate of 0.80 eV, against a bar of 0.40 and 1.71 for predicting no change", "least_change_taken_as_resolved": "0.8 eV"}}, "failed": {"a barrier's change between two metals on one substrate": "an error of 0.44 eV, against a bar of 0.40 and 0.38 for predicting no change", "work of separation": "an error in a change of 1.04 J/m², against a bar of 0.45 and 0.54 for predicting no change"}}, "known_limit": "Against measurements of liquid metals on crystals with a gap, this method's works of separation did worse than predicting no change. They are those of ideal, clean faces, and can be many times the measured ones, above all on diamond, SiC and nitrides.", "warnings": ["Under this face, InGaP₂'s ordered cell has planes with unlike shares of In and Ga, where a random alloy's are alike. So its bare levels and the values belong to this ordering and ending, and needn't be the alloy's.", "InGaP₂ is a small ordered cell, which stands for a crystal whose mixed atoms are usually disordered. Its gap and band edges may differ from a random one's by a few tenths of an eV.", "Nothing tests how far the two crystals would react in time, or whether this interface could be grown. Other faces, endings or oxygen contents can give very different values."], "substrate": {"formula": "InGaP2", "space_group": "P-4m2", "lattice_lengths_A": [3.985, 3.985, 5.709], "face": "(100)", "cells_in_the_ending": 1, "outer_planes_before_relaxing": "InP, GaP at 2.0 Å", "on_the_relaxed_bare_face": "each element's outermost atom lies at a depth of 0.0 Å for P, 0.6 Å for In and 2.1 Å for Ga", "hse06_gap_eV": 1.78, "r2scan_rvv10_gap_without_spin_orbit_coupling_eV": 1.39, "spin_orbit_coupling_included": true, "bare_ionisation_energy_eV": 5.42, "bare_electron_affinity_eV": 3.64}, "film": {"formula": "Co2AlSi2", "space_group": "P-3m1", "lattice_lengths_A": [3.884, 3.884, 4.58], "face": "(01-11)", "cells_in_the_ending": 1, "outer_planes_before_relaxing": "Si, Co at 0.4 Å, Al at 0.9 Å, Co at 1.3 Å", "on_the_relaxed_bare_face": "each element's outermost atom lies at a depth of 0.0 Å for Si, 0.2 Å for Co and 0.2 Å for Al", "note": "The lattice lengths are the unstrained crystal's, and the bare levels the strained film's.", "bare_work_function_eV": 4.78}, "fit": "2 cells of Co₂AlSi₂(01-11) on 2 of InGaP₂(100), with [2-1-10] along [010], in 45.5 Å² and 98 atoms; the film is strained by +2.6% and +0.5% in the plane and −0.9% along its normal", "values": {"electron_barrier_eV": 1.08, "hole_barrier_eV": 0.7, "work_of_separation_J_per_m2": 1.9, "shortest_distance_across_A": 2.3, "interface_dipole_eV": 0.06}, "standard_errors": {}, "definitions": {"electron_barrier_eV": "The substrate's conduction edge less the Fermi level.", "hole_barrier_eV": "The Fermi level less the substrate's valence edge.", "work_of_separation_J_per_m2": "The energy to part the interface into two relaxed slabs, with the film still strained.", "shortest_distance_across_A": "The shortest distance between an atom of the substrate and one of the film.", "interface_dipole_eV": "How far joining raises the film's levels against the substrate's, from where a common vacuum level puts them."}, "search": ["the learned potential PET-MAD, with D3's dispersion, relaxed 32 placings of 2 pairs of endings, and has a work of separation of 2.03 J/m² for this one", "InGaP₂ ends, before relaxing and in one cell of its face, in InP, GaP at 2.0 Å", "Co₂AlSi₂ ends, before relaxing and in one cell of its face, in Si, Co at 0.4 Å, Al at 0.9 Å, Co at 1.3 Å", "InGaP₂'s indices are on its ordered cell's axes, and its (100) is the (110) face of its parent zincblende"], "other_endings": ["in the same DFT with InGaP₂ ending in GaP, InP at 2.0 Å, which ranks 0.27 J/m² behind: electron barrier 1.00 eV, hole barrier 0.78 eV, dipole −0.20 eV and work of separation 1.63 J/m², with a bare ionisation energy of 5.76 eV for InGaP₂ and Si–P nearest across (its joined cell's furthest atom, of Ga, moved 0.76 Å)"], "bonding": "shortest distance across 2.30 Å (Si–P, the film's atom first); contacts within 1.17 times their covalent radii and 0.7 Å of both atoms' shortest: Si–P 4.4 per nm² at 2.30 Å, Co–P 4.4 per nm² at 2.39–2.40 Å, Co–In 8.8 per nm² at 2.61–2.81 Å, Si–In 4.4 per nm² at 2.77 Å, Al–In 4.4 per nm² at 2.88 Å", "structure": {"cell_A": [[3.985, 0.0, 0.0], [0.0, 11.418, 0.0], [0.0, 0.0, 50.4]], "symbols": "Ga P In P Ga P In P Ga P In P Ga P In P Ga P In P Ga P In P Ga P In P Ga P In P Ga P In P Ga P In P Ga P In P Ga P In P Si Co Al Co Si Si Co Al Co Si Si Co Al Co Si Si Co Al Co Si Si Co Al Co Si Si Co Al Co Si Si Co Al Co Si Si Co Al Co Si Si Co Al Co Si Si Co Al Co Si", "substrate_atoms": 48, "positions_from_the_learned_potential_A": [[1.99, 2.5, 8.0], [3.98, 1.45, 7.3], [0.0, 0.02, 9.44], [1.99, 4.18, 9.62], [1.99, 2.84, 11.59], [0.0, 1.52, 11.53], [0.0, 0.0, 13.55], [1.99, 4.16, 13.55], [1.99, 2.85, 15.54], [0.0, 1.55, 15.54], [0.0, 0.0, 17.53], [1.99, 4.16, 17.53], [1.99, 2.85, 19.53], [0.0, 1.55, 19.53], [0.0, 0.0, 21.52], [1.99, 4.16, 21.52], [1.99, 2.85, 23.51], [0.0, 1.55, 23.51], [0.04, 0.0, 25.51], [1.95, 4.18, 25.47], [2.01, 2.91, 27.46], [3.98, 1.59, 27.48], [3.45, 0.49, 29.67], [2.5, 4.15, 29.41], [1.99, 8.21, 8.0], [3.98, 7.16, 7.3], [0.0, 5.73, 9.44], [1.99, 9.89, 9.62], [1.99, 8.55, 11.59], [0.0, 7.23, 11.53], [0.0, 5.71, 13.55], [1.99, 9.87, 13.55], [1.99, 8.56, 15.54], [0.0, 7.26, 15.54], [0.0, 5.71, 17.53], [1.99, 9.87, 17.53], [1.99, 8.56, 19.53], [0.0, 7.26, 19.53], [0.0, 5.71, 21.52], [1.99, 9.87, 21.52], [1.99, 8.56, 23.51], [0.0, 7.26, 23.51], [3.94, 5.71, 25.52], [2.03, 9.88, 25.47], [1.98, 8.62, 27.46], [0.01, 7.3, 27.48], [0.53, 6.2, 29.67], [1.48, 9.87, 29.41], [2.99, 8.17, 43.1], [1.0, 9.34, 42.85], [2.99, 10.71, 42.71], [1.0, 0.47, 42.05], [1.0, 7.49, 41.66], [1.0, 10.02, 40.68], [2.99, 11.37, 40.28], [1.0, 1.2, 39.83], [1.0, 8.18, 39.36], [2.99, 9.53, 39.0], [2.99, 0.61, 37.99], [2.99, 7.67, 37.61], [1.0, 8.93, 37.16], [2.99, 10.18, 36.71], [1.0, 0.11, 36.32], [2.98, 8.33, 35.32], [1.01, 9.68, 34.93], [3.01, 10.95, 34.48], [1.04, 0.78, 34.03], [0.95, 7.84, 33.63], [1.04, 10.33, 32.69], [3.08, 0.27, 32.24], [1.09, 1.55, 31.79], [0.93, 8.55, 31.29], [2.95, 9.67, 31.18], [1.0, 2.46, 43.1], [2.99, 3.63, 42.85], [1.0, 5.01, 42.71], [2.99, 6.18, 42.05], [2.99, 1.78, 41.66], [2.99, 4.31, 40.68], [1.0, 5.66, 40.28], [2.99, 6.9, 39.83], [2.99, 2.47, 39.36], [1.0, 3.82, 39.0], [1.0, 6.32, 37.99], [1.0, 1.96, 37.61], [2.99, 3.22, 37.16], [1.0, 4.47, 36.71], [2.99, 5.82, 36.32], [1.01, 2.62, 35.32], [2.98, 3.97, 34.93], [0.98, 5.24, 34.48], [2.95, 6.49, 34.03], [3.04, 2.13, 33.63], [2.95, 4.62, 32.69], [0.91, 5.97, 32.23], [2.9, 7.26, 31.79], [3.06, 2.84, 31.29], [1.04, 3.96, 31.18]], "relaxed_positions_A": [[1.99, 2.5, 8.0], [3.98, 1.45, 7.3], [0.0, 0.02, 9.44], [1.99, 4.18, 9.62], [1.99, 2.84, 11.59], [0.0, 1.52, 11.53], [0.0, 0.0, 13.55], [1.99, 4.16, 13.55], [1.99, 2.85, 15.54], [0.0, 1.55, 15.54], [0.0, 0.0, 17.53], [1.99, 4.16, 17.53], [1.99, 2.85, 19.53], [0.0, 1.55, 19.53], [0.0, 0.0, 21.52], [1.99, 4.16, 21.52], [1.99, 2.85, 23.51], [0.0, 1.55, 23.51], [0.04, 0.0, 25.51], [1.95, 4.18, 25.47], [1.98, 2.92, 27.46], [3.95, 1.58, 27.48], [3.38, 0.57, 29.71], [2.48, 4.16, 29.42], [1.99, 8.21, 8.0], [3.98, 7.16, 7.3], [0.0, 5.73, 9.44], [1.99, 9.89, 9.62], [1.99, 8.55, 11.59], [0.0, 7.23, 11.53], [0.0, 5.71, 13.55], [1.99, 9.87, 13.55], [1.99, 8.56, 15.54], [0.0, 7.26, 15.54], [0.0, 5.71, 17.53], [1.99, 9.87, 17.53], [1.99, 8.56, 19.53], [0.0, 7.26, 19.53], [0.0, 5.71, 21.52], [1.99, 9.87, 21.52], [1.99, 8.56, 23.51], [0.0, 7.26, 23.51], [3.95, 5.71, 25.51], [2.03, 9.89, 25.47], [2.01, 8.63, 27.46], [0.04, 7.29, 27.48], [0.61, 6.28, 29.71], [1.51, 9.87, 29.42], [2.99, 8.17, 43.17], [1.0, 9.34, 42.93], [2.99, 10.71, 42.78], [1.0, 0.47, 42.12], [1.0, 7.49, 41.73], [1.0, 10.02, 40.75], [2.99, 11.36, 40.35], [1.0, 1.19, 39.91], [1.0, 8.17, 39.44], [2.99, 9.52, 39.08], [2.99, 0.61, 38.07], [2.99, 7.67, 37.68], [1.0, 8.93, 37.23], [2.99, 10.18, 36.78], [1.0, 0.11, 36.39], [2.98, 8.32, 35.38], [1.0, 9.68, 34.99], [3.0, 10.95, 34.54], [1.02, 0.78, 34.08], [0.96, 7.84, 33.67], [1.03, 10.31, 32.75], [3.06, 0.25, 32.29], [1.06, 1.54, 31.85], [0.94, 8.54, 31.33], [2.95, 9.69, 31.21], [1.0, 2.46, 43.17], [2.99, 3.63, 42.93], [1.0, 5.0, 42.78], [2.99, 6.18, 42.12], [2.99, 1.78, 41.73], [2.99, 4.31, 40.75], [1.0, 5.66, 40.35], [2.99, 6.9, 39.91], [2.99, 2.47, 39.44], [1.0, 3.82, 39.08], [1.0, 6.32, 38.07], [1.0, 1.96, 37.68], [2.99, 3.22, 37.23], [1.0, 4.47, 36.78], [2.99, 5.82, 36.39], [1.01, 2.61, 35.38], [2.99, 3.97, 34.99], [0.98, 5.24, 34.54], [2.96, 6.49, 34.08], [3.02, 2.13, 33.67], [2.96, 4.6, 32.75], [0.93, 5.96, 32.29], [2.92, 7.25, 31.85], [3.05, 2.84, 31.34], [1.04, 3.98, 31.21]], "largest_force_eV_per_A": 0.018}, "run_times": ["structure search with the learned potential PET-MAD and D3 (98 atoms): 169 s on 16 vCPUs (AMD EPYC).", "r²SCAN+rVV10 potentials and edges of a bulk crystal in our DFT code (4 atoms): 5 s on 16 vCPUs (AMD EPYC).", "HSE06 band edges of a bulk crystal in our DFT code (4 atoms): 8 s on 16 vCPUs (AMD EPYC).", "r²SCAN+rVV10 relaxation of a slab in our DFT code, 5 runs (48 to 98 atoms): 46 to 266 s each on 16 vCPUs (Intel Xeon).", "r²SCAN+rVV10 single point of a slab in our DFT code, 5 runs (48 to 98 atoms): 66 to 450 s each on 16 vCPUs (Intel Xeon)."]}